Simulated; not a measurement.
{"formula": "La2In2Sn", "space_group": "Cmcm", "property": "Bader charges", "method": {"name": "r²SCAN, with Bader's analysis of the density", "program": "our DFT code", "known_error": "In our tests on over 100 crystals, our DFT code's and VASP's mean charges of an element differed by 0.01 e in the median, and by about 0.3 e at most, in perchlorates, where our DFT code's match a calculation with all the electrons."}, "notes": ["Sites are numbered by element in the order of the structure's list, and are given only where an element's atoms differ by 0.05 e or more.", "A Bader charge is not an oxidation state: in a salt it's usually smaller, and in an alloy it also counts how the atoms share the space.", "Our own script averages the atoms' charges, and gives any maximum of the density on a bond between two like atoms of a non-metal or metalloid to those atoms.", "Electrons between the atoms, as in an electride, count as an atom's unless the density has a maximum there.", "The values leave out spin–orbit coupling."], "caution": "The crystal's structure or ground state is in some doubt; see the notes after the results.", "structure": {"cell": {"a": 4.507, "b": 28.83, "c": 4.763}, "sites": [["La", "4c", 0, 0.0737, 0.25], ["La", "4c", 0, 0.704, 0.25], ["In", "4c", 0, 0.3815, 0.25], ["In", "4c", 0, 0.4766, 0.25], ["Sn", "4c", 0, 0.8204, 0.25]], "relaxed_in": "r²SCAN", "starting_structure": "a guess, made by putting other elements into a structure that a learned potential had relaxed, and scaling its cell"}, "values": {"mean_charges_e": {"La": 1.37, "In": -0.72, "Sn": -1.31}, "charges_of_unlike_sites_e": {"La1": 1.43, "La2": 1.32, "In1": -0.75, "In2": -0.69}, "mean_basin_volumes_Å3": {"La": 27.0, "In": 31.0, "Sn": 38.7}}, "ground_state": {"method": "r²SCAN", "program": "our DFT code", "energy_above_hull_meV_per_atom": 26, "magnetic_order": "ferromagnetic", "kind_of_order_is_decided_in_this_method": false}, "notes_on_the_results": {"notes": ["The remaining notes are on the crystal's structure and ground state.", "The magnetic order is undecided, since a rougher run with opposed spins, which are slight within the atomic spheres, ended near or below parallel spins and wasn't followed up. DFT often gives a metal weak moments that the real one lacks, so this one's may not be real."]}, "run_times": {"this_property": ["Our DFT code, r²SCAN single point with Bader charges (10 atoms, 432 k-points, spin-polarised): 63 s on 16 vCPUs (AMD EPYC)."]}}